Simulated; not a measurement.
{"title": "Diffusion of Na through V₂N, as an interstitial", "series": ["Guests in V₂N, between the sites", "Na in conducting nitrides, between the sites"], "method": "Plane-wave PAW DFT in our DFT code, in a neutral periodic cell of the ideal crystal, of fixed size, at 0 K, with no zero-point energy or spin–orbit coupling. The learned potential PET-MAD-S 1.6 proposed starting structures, and gives none of the values. r²SCAN relaxed them with quicker settings: a 2×2×2 k-mesh, a smearing of 0.2 eV, coarser grids, larger cores for a host's late metals, and plane waves that fade out around 390 eV. r²SCAN's energies are single points at those structures, on a 6×6×6 mesh (interpolated from a coarser one) with that cutoff at 510 eV and a search for lower electronic and magnetic states, and are extrapolated from a smearing of 0.1 eV to none. PBEsol, RPBE and optB86b-vdW gave single points on the coarse mesh, with spin only where r²SCAN has moments and with those structures stretched to each one's own lattice, and take r²SCAN's correction for the mesh.", "search": "The potential found 25 forms and tried 58 paths between them. r²SCAN then made 25 relaxations, screened the saddles that could matter by single points, and made 10 climbing-image elastic bands, from bent starts. No saddle's vibrations were calculated. The search lets the guest push out a host atom that stays near, but adds no other defect to the ideal crystal. This is diffusion through the perfect lattice, while in a real film grain boundaries are often much faster.", "definitions": "The migration barrier is the highest saddle of the lowest path found on which the guest can travel without end, over the defect's lowest form. The highest saddle over the guest's own element is the solution energy plus the barrier. The guest comes from body-centred cubic Na. A relaxation volume is by how much the defect would swell the crystal at a fixed shape (which the bulk modulus also assumes), and directions are on the conventional cell's three axes.", "known_errors": "Interstitials' barriers in compounds haven't been checked against measurements. In tests, a final mesh 1.6 times as dense moved 9 barriers by 0.01 eV on average (0.4% of their size, and 0.03 eV at most), and 21 vacancies' formation energies by 0.03 eV on average (1.4% of their size, and 0.13 eV at most). Cells of twice the size moved 14 barriers by 0.09 eV on average (3.0% of their size, and 0.39 eV at most), and 12 vacancies' formation energies by 0.07 eV on average (2.3% of their size, and 0.29 eV at most). VASP in our DFT code's place moved 7 barriers by 0.01 eV on average (0.3% of their size, and 0.02 eV at most), and 4 vacancies' formation energies by 0.01 eV on average (0.3% of their size, and 0.02 eV at most). The search can miss a lower path or form. Of 53 routes that a test searched again, twice as hard and with other potentials, 4 ended with a saddle or a resting form over 0.1 eV lower, and 2 with one that much higher, by up to 23% of the barrier. ", "host": {"name": "V₂N", "structure": "ε-Fe₂N type, a hexagonal metal with half its octahedral holes filled", "space_group": "P-31m (162)", "r²SCAN lattice constants, Å": [4.876, 4.876, 4.515], "r²SCAN bulk modulus, GPa": 287, "supercell": "108 sites, at least 10.75 Å from their images", "formation energy, eV per atom": {"r²SCAN": -1.1, "PBEsol": -1.12, "RPBE": -0.85, "optB86b-vdW": -1.1}, "r²SCAN mean Bader charges, e": {"V": 0.89, "N": -1.79}, "r²SCAN chemical potentials, in eV from the pure elements'": {"V-rich": {"V": 0.0, "N": -3.29}, "N-rich": {"V": -1.64, "N": 0.0}}}, "values": {"migration barrier, eV": {"r²SCAN": 0.94, "PBEsol": 0.79, "RPBE": 0.72, "optB86b-vdW": 0.89}, "solution energy, eV": {"r²SCAN": 7.21, "PBEsol": 7.41, "RPBE": 7.38, "optB86b-vdW": 7.02}, "highest saddle over the guest's own element, eV": {"r²SCAN": 8.14, "PBEsol": 8.2, "RPBE": 8.09, "optB86b-vdW": 7.91}, "directions": "That barrier is for travel within the (0 0 1) plane or any equivalent.", "migration barrier in all three dimensions, eV": {"r²SCAN": 1.53, "PBEsol": 1.68, "RPBE": 1.41, "optB86b-vdW": 1.67}, "agreement": "r²SCAN, PBEsol, RPBE and optB86b-vdW put the migration barrier from 0.72 to 0.94 eV, a spread of 23% of r²SCAN's value."}, "rates": {"about": "Each is log₁₀ of a rate in s⁻¹, as ν exp(−E/kT) with that functional's energy. ν is 4 THz, the frequency in a sine-shaped well of the limiting hop's r²SCAN height, length and mass. That leaves out the entropy and the number of equivalent hops, which can add two or more decades, and an error of 0.1 eV is 0.75 decades at 400 °C.", "one interstitial's passages over the highest saddle": {"100 °C": {"r²SCAN": -0.0, "PBEsol": 1.9, "RPBE": 2.9, "optB86b-vdW": 0.6}, "400 °C": {"r²SCAN": 5.6, "PBEsol": 6.7, "RPBE": 7.2, "optB86b-vdW": 6.0}, "800 °C": {"r²SCAN": 8.2, "PBEsol": 8.9, "RPBE": 9.2, "optB86b-vdW": 8.4}}}, "the lowest form, in r²SCAN": {"form": "The guest lies off the sites, 1.62 Å from the nearest.", "guest's nearest atoms' distances, Å": {"V": [2.2, 2.28, 2.28, 2.46, 2.46, 2.56], "N": [2.27, 2.29, 2.36, 2.36, 2.85]}, "guest's Bader charge, e": 0.7, "guest's Bader volume, Å³": 5.7, "guest's moment, μB": 0.0, "relaxation volume, Å³": 10.3, "atoms around the guest (x y z from it, Å)": "V 0.81 -1.39 1.50; N -0.23 0.41 2.22; V -1.31 -1.21 -1.42; V 1.70 0.54 -1.42; N -0.23 0.40 -2.24; N -0.25 -2.35 -0.03; N 2.16 -0.96 -0.03; V -2.05 0.49 1.27; V 0.61 2.02 1.27; V -1.11 1.94 -1.25; N -2.68 -0.97 0.01; N 2.19 1.84 0.01; V 1.38 -2.38 -1.14; V -1.86 -2.38 1.10; V 3.00 0.42 1.10; N -2.69 1.85 -0.02; N -0.25 3.25 -0.02"}, "the highest saddle, in r²SCAN": {"on a hop in which": "the guest moves 2.43 Å", "guest's nearest atoms' distances, Å": {"V": [2.2, 2.2, 2.36, 2.36, 2.43, 2.43], "N": [2.27, 2.27, 2.42]}, "guest's Bader charge, e": 0.65, "guest's Bader volume, Å³": 5.7, "guest's moment, μB": 0.0, "relaxation volume, Å³": 14.6, "atoms around the guest (x y z from it, Å)": "V -0.82 1.38 1.50; V 0.82 1.38 -1.50; N -0.01 -0.39 2.24; N 0.01 -0.39 -2.24; V 1.83 -0.60 1.37; V -1.83 -0.60 -1.37; N 0.00 2.42 0.00; V -0.91 -1.89 1.22; V 0.90 -1.89 -1.22; N 2.45 -1.83 -0.01; N -2.45 -1.83 0.01; V 1.69 2.40 1.05; V -1.69 2.40 -1.05; V -3.25 -0.35 1.08; V 3.25 -0.35 -1.08; N 2.46 1.02 2.27; N -2.46 1.02 -2.27"}, "path": {"about": "Energies here are r²SCAN's with the quicker settings, over form A, which is the lowest with the final ones. These hops can be repeated without end, and each round advances the guest by 2.44 Å along [1 1 0] on average.", "forms": {"A": {"energy, eV": 0.0, "form": "The guest lies off the sites, 1.62 Å from the nearest."}, "B": {"energy, eV": 0.49, "form": "The guest lies off the sites, 1.36 Å from the nearest. Empty or shared sites: V (1.4 Å from the guest), V (1.4 Å from the guest). An atom of V (2.1 Å from the guest) lies off the sites, 2.02 Å from an atom of N. An atom of V (2.1 Å from the guest) lies off the sites, 2.02 Å from an atom of N."}}, "hops": [{"from": "B", "to": "B", "in which": "the guest moves 2.43 Å", "top, eV": 0.93}]}, "run_times": ["r²SCAN relaxation of the perfect supercell, in our DFT code (108 atoms): 55 s on 16 vCPUs (AMD EPYC).", "r²SCAN single points at the full cutoff, on the fine mesh with a search for lower electronic states, and on the coarse mesh, in our DFT code (108 atoms): 657 s on 16 vCPUs (AMD EPYC).", "single points in PBEsol, RPBE, optB86b-vdW, in our DFT code (108 atoms): 103 s on 8 vCPUs (AMD EPYC).", "relaxations of a reference crystal or molecule in each functional, in our DFT code, 8 runs (1 to 9 atoms): 7 to 49 s each on 8 vCPUs (AMD EPYC).", "a search for forms and paths with the learned potential PET-MAD-S 1.6, which only proposes structures (109 atoms): 850 s on 8 vCPUs (Intel Xeon).", "a stretch of the search for the lowest path, which is many r²SCAN relaxations and elastic bands, in our DFT code (109 atoms): 286 s on one H100.", "r²SCAN single points at the full cutoff, on the fine mesh with a search for lower electronic states, and on the coarse mesh, in our DFT code, 3 runs (109 atoms): 36 to 47 s each on one H100.", "single points in PBEsol, RPBE, optB86b-vdW, in our DFT code (109 atoms): 27 s on one H100."]}